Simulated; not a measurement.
{"series": "Diffusion of Pd in place of Ni, with one Ni vacancy, along grain boundaries of NiAl (CsCl type)", "what_changes": "the boundary", "about": "These values are gathered from the members' own records, and the series may have further members that aren't given here. A pair of members is compared in the methods that have both. The methods disagree on it if two put it in opposite orders, each by more than any stated margin, and it's otherwise too close to tell if one is within that margin. Signs are counted likewise. A percentage is null where the mean size is within the margin. Agreement between methods doesn't show that they're right.", "quantities": [{"quantity": "migration barrier in the easiest direction, in eV", "methods_and_checks": ["r²SCAN forms and saddles in the DFT code, from a learned potential's search, with the other methods as single points on those structures, scaled to their own lattices. They're at 0 K, with one defect in a small periodic cell. Each migration barrier counts from the lowest state in its own cell, so a boundary that binds the mover can have a higher one than the crystal and still carry more. A migration barrier leaves out the cost of forming the defect. Antisites weren't sought beside a guest, while one of the host's own defects stands for any small group that was found with that atom less or more. Too few measurements could be compared to pass or fail our migration barriers in conducting compounds. The mean error of r²SCAN was 1.56 eV for 3 loosely measured activation energies of guests in films of TiN (205% of their size, with all of ours too high). Such measurements disagree widely, and a film may have open gaps between its grains."], "members": [{"member": "Σ3 (112)[1-10] symmetric tilt boundary", "note": "For Pd in place of Ni, with one Ni vacancy, at the boundary: in this narrow cell it can travel through its periodic image, by a closed row of displaced atoms or by leaving a part of itself behind, which is no lone defect's route. Such forms, and the hops whose proposed paths do so, were set aside. ", "r²SCAN": 2.63, "PBEsol": 2.51, "RPBE": 2.24}, {"member": "Σ3 (111)[1-10] symmetric tilt boundary", "note": "At the boundary a lone Ni vacancy's lowest route passes through antisites in r²SCAN. Those weren't sought systematically beside the guest, so the guest's barrier may be too high, and its values don't compare with that vacancy's.", "r²SCAN": 2.66, "PBEsol": 2.6, "RPBE": 2.34}, {"member": "Σ5 (310)[001] symmetric tilt boundary", "note": "At the boundary a lone Ni vacancy's lowest route passes through antisites in r²SCAN. Those weren't sought systematically beside the guest, so the guest's barrier may be too high, and its values don't compare with that vacancy's.", "r²SCAN": 1.9, "PBEsol": 1.87, "RPBE": 1.67}], "agreement": {"margin": 0.05, "all methods": {"on_each_member's_sign": {"agree": 3, "disagree": 0}, "on_each_pair's_order": {"agree": 2, "disagree": 0, "too_close_to_tell": 1}}, "PBEsol against r²SCAN": {"on_each_member's_sign": {"agree": 3, "disagree": 0}, "on_each_pair's_order": {"agree": 2, "disagree": 0, "too_close_to_tell": 1}, "mean_difference": -0.07, "mean_absolute_difference_as_percent_of_the_mean_size": 2.9, "mean_absolute_difference_in_changes_between_members_as_percent_of_their_mean_size": 11.8}, "RPBE against r²SCAN": {"on_each_member's_sign": {"agree": 3, "disagree": 0}, "on_each_pair's_order": {"agree": 2, "disagree": 0, "too_close_to_tell": 1}, "mean_difference": -0.313, "mean_absolute_difference_as_percent_of_the_mean_size": 13.1, "mean_absolute_difference_in_changes_between_members_as_percent_of_their_mean_size": 21.1}}}, {"quantity": "segregation energy of the lowest state, in eV (negative where it's bound)", "methods_and_checks": ["r²SCAN forms and saddles in the DFT code, from a learned potential's search, with the other methods as single points on those structures, scaled to their own lattices. They're at 0 K, with one defect in a small periodic cell. Each migration barrier counts from the lowest state in its own cell, so a boundary that binds the mover can have a higher one than the crystal and still carry more. A migration barrier leaves out the cost of forming the defect. Antisites weren't sought beside a guest, while one of the host's own defects stands for any small group that was found with that atom less or more. Too few measurements could be compared to pass or fail our migration barriers in conducting compounds. The mean error of r²SCAN was 1.56 eV for 3 loosely measured activation energies of guests in films of TiN (205% of their size, with all of ours too high). Such measurements disagree widely, and a film may have open gaps between its grains. "], "members": [{"member": "Σ3 (112)[1-10] symmetric tilt boundary", "note": "For Pd in place of Ni, with one Ni vacancy, at the boundary: in this narrow cell it can travel through its periodic image, by a closed row of displaced atoms or by leaving a part of itself behind, which is no lone defect's route. Such forms, and the hops whose proposed paths do so, were set aside. ", "r²SCAN": -0.27, "PBEsol": -0.28, "RPBE": -0.24}, {"member": "Σ3 (111)[1-10] symmetric tilt boundary", "note": "At the boundary a lone Ni vacancy's lowest route passes through antisites in r²SCAN. Those weren't sought systematically beside the guest, so the guest's barrier may be too high, and its values don't compare with that vacancy's.", "r²SCAN": -0.43, "PBEsol": -0.41, "RPBE": -0.39}, {"member": "Σ5 (310)[001] symmetric tilt boundary", "note": "At the boundary a lone Ni vacancy's lowest route passes through antisites in r²SCAN. Those weren't sought systematically beside the guest, so the guest's barrier may be too high, and its values don't compare with that vacancy's.", "r²SCAN": -0.76, "PBEsol": -0.77, "RPBE": -0.69}], "agreement": {"margin": 0.05, "all methods": {"on_each_member's_sign": {"agree": 3, "disagree": 0}, "on_each_pair's_order": {"agree": 3, "disagree": 0}}, "PBEsol against r²SCAN": {"on_each_member's_sign": {"agree": 3, "disagree": 0}, "on_each_pair's_order": {"agree": 3, "disagree": 0}, "mean_difference": 0.0, "mean_absolute_difference_as_percent_of_the_mean_size": 2.7, "mean_absolute_difference_in_changes_between_members_as_percent_of_their_mean_size": 6.1}, "RPBE against r²SCAN": {"on_each_member's_sign": {"agree": 3, "disagree": 0}, "on_each_pair's_order": {"agree": 3, "disagree": 0}, "mean_difference": 0.0467, "mean_absolute_difference_as_percent_of_the_mean_size": 9.6, "mean_absolute_difference_in_changes_between_members_as_percent_of_their_mean_size": 8.2}}}, {"quantity": "migration barrier in the easiest direction less the perfect crystal's, in eV", "methods_and_checks": ["r²SCAN forms and saddles in the DFT code, from a learned potential's search, with the other methods as single points on those structures, scaled to their own lattices. They're at 0 K, with one defect in a small periodic cell. Each migration barrier counts from the lowest state in its own cell, so a boundary that binds the mover can have a higher one than the crystal and still carry more. A migration barrier leaves out the cost of forming the defect. Antisites weren't sought beside a guest, while one of the host's own defects stands for any small group that was found with that atom less or more. Too few measurements could be compared to pass or fail our migration barriers in conducting compounds. The mean error of r²SCAN was 1.56 eV for 3 loosely measured activation energies of guests in films of TiN (205% of their size, with all of ours too high). Such measurements disagree widely, and a film may have open gaps between its grains."], "members": [{"member": "Σ3 (112)[1-10] symmetric tilt boundary", "note": "For Pd in place of Ni, with one Ni vacancy, at the boundary: in this narrow cell it can travel through its periodic image, by a closed row of displaced atoms or by leaving a part of itself behind, which is no lone defect's route. Such forms, and the hops whose proposed paths do so, were set aside. ", "r²SCAN": -0.11, "PBEsol": -0.08, "RPBE": -0.09}, {"member": "Σ3 (111)[1-10] symmetric tilt boundary", "note": "At the boundary a lone Ni vacancy's lowest route passes through antisites in r²SCAN. Those weren't sought systematically beside the guest, so the guest's barrier may be too high, and its values don't compare with that vacancy's.", "r²SCAN": -0.08, "PBEsol": 0.02, "RPBE": 0.01}, {"member": "Σ5 (310)[001] symmetric tilt boundary", "note": "At the boundary a lone Ni vacancy's lowest route passes through antisites in r²SCAN. Those weren't sought systematically beside the guest, so the guest's barrier may be too high, and its values don't compare with that vacancy's.", "r²SCAN": -0.83, "PBEsol": -0.71, "RPBE": -0.66}], "agreement": {"margin": 0.05, "all methods": {"on_each_member's_sign": {"agree": 2, "disagree": 0, "too_close_to_tell": 1}, "on_each_pair's_order": {"agree": 2, "disagree": 0, "too_close_to_tell": 1}}, "PBEsol against r²SCAN": {"on_each_member's_sign": {"agree": 2, "disagree": 0, "too_close_to_tell": 1}, "on_each_pair's_order": {"agree": 2, "disagree": 0, "too_close_to_tell": 1}, "mean_difference": 0.0833, "mean_absolute_difference_as_percent_of_the_mean_size": 24.5, "mean_absolute_difference_in_changes_between_members_as_percent_of_their_mean_size": 12.0}, "RPBE against r²SCAN": {"on_each_member's_sign": {"agree": 2, "disagree": 0, "too_close_to_tell": 1}, "on_each_pair's_order": {"agree": 2, "disagree": 0, "too_close_to_tell": 1}, "mean_difference": 0.0933, "mean_absolute_difference_as_percent_of_the_mean_size": 27.5, "mean_absolute_difference_in_changes_between_members_as_percent_of_their_mean_size": 20.0}}}, {"quantity": "activation energy of that mover's dilute flux in the easiest direction less the perfect crystal's, in eV (with the segregation energy counted)", "methods_and_checks": ["r²SCAN forms and saddles in the DFT code, from a learned potential's search, with the other methods as single points on those structures, scaled to their own lattices. They're at 0 K, with one defect in a small periodic cell. Each migration barrier counts from the lowest state in its own cell, so a boundary that binds the mover can have a higher one than the crystal and still carry more. A migration barrier leaves out the cost of forming the defect. Antisites weren't sought beside a guest, while one of the host's own defects stands for any small group that was found with that atom less or more. Too few measurements could be compared to pass or fail our migration barriers in conducting compounds. The mean error of r²SCAN was 1.56 eV for 3 loosely measured activation energies of guests in films of TiN (205% of their size, with all of ours too high). Such measurements disagree widely, and a film may have open gaps between its grains. "], "members": [{"member": "Σ3 (112)[1-10] symmetric tilt boundary", "note": "For Pd in place of Ni, with one Ni vacancy, at the boundary: in this narrow cell it can travel through its periodic image, by a closed row of displaced atoms or by leaving a part of itself behind, which is no lone defect's route. Such forms, and the hops whose proposed paths do so, were set aside. ", "r²SCAN": -0.38, "PBEsol": -0.36, "RPBE": -0.33}, {"member": "Σ3 (111)[1-10] symmetric tilt boundary", "note": "At the boundary a lone Ni vacancy's lowest route passes through antisites in r²SCAN. Those weren't sought systematically beside the guest, so the guest's barrier may be too high, and its values don't compare with that vacancy's.", "r²SCAN": -0.51, "PBEsol": -0.39, "RPBE": -0.38}, {"member": "Σ5 (310)[001] symmetric tilt boundary", "note": "At the boundary a lone Ni vacancy's lowest route passes through antisites in r²SCAN. Those weren't sought systematically beside the guest, so the guest's barrier may be too high, and its values don't compare with that vacancy's.", "r²SCAN": -1.6, "PBEsol": -1.48, "RPBE": -1.35}], "agreement": {"margin": 0.05, "all methods": {"on_each_member's_sign": {"agree": 3, "disagree": 0}, "on_each_pair's_order": {"agree": 2, "disagree": 0, "too_close_to_tell": 1}}, "PBEsol against r²SCAN": {"on_each_member's_sign": {"agree": 3, "disagree": 0}, "on_each_pair's_order": {"agree": 2, "disagree": 0, "too_close_to_tell": 1}, "mean_difference": 0.0867, "mean_absolute_difference_as_percent_of_the_mean_size": 10.4, "mean_absolute_difference_in_changes_between_members_as_percent_of_their_mean_size": 8.2}, "RPBE against r²SCAN": {"on_each_member's_sign": {"agree": 3, "disagree": 0}, "on_each_pair's_order": {"agree": 2, "disagree": 0, "too_close_to_tell": 1}, "mean_difference": 0.143, "mean_absolute_difference_as_percent_of_the_mean_size": 17.3, "mean_absolute_difference_in_changes_between_members_as_percent_of_their_mean_size": 16.4}}}]}